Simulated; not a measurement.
{"series": "Thermal ALD from Cu(dmap)2 and Al(CH3)3", "what_changes": "the film or its face", "about": "These values are gathered from the members' own records, and the series may have further members that aren't given here. A pair of members is compared in the methods that have both. The methods disagree on it if two put it in opposite orders, each by more than any stated margin, and it's otherwise too close to tell if one is within that margin. Signs are counted likewise. A percentage is null where the mean size is within the margin. Agreement between methods doesn't show that they're right.", "quantities": [{"quantity": "the lowest temperature at which the precursor by itself goes on depositing its metal, or a carbide, nitride, oxide or phosphide of it, in K", "methods_and_checks": ["Our own mean-field simulations of thermal ALD on one face of the film, every 25 °C from 50 to 650 °C, with rate constants from plane-wave DFT: rev-vdW-DF2's structures and vibrations, and each functional's single points. Doses are 10 Pa of the precursor for 2 s and 100 Pa of each co-reactant for 10 s. optB88-vdW is close kin to rev-vdW-DF2, and RPBE has no dispersion, which can give a molecule a false barrier to landing. The model has only the film's own surface and buries free carbon only where a quantity says so, so it can miss the decomposition that ends a real window. It assumes that by-products never return, so that an uphill cycle can run, that a dose of Si or B limits itself, and that just one layer of a compound film can react in a cycle, and mixes freely. It also assumes that H and a co-reactant's own species don't crowd the precursor's, though in DFT's layers they do. Many windows rest on that, so a note gives rev-vdW-DF2's value with shared crowding where it differs. Each cycle has its own list of steps, whose choice can change a carbon-bearing precursor's growth hundreds of times, and decide whether there is any. A full layer can jam, since a step's products need their whole size in it, which can give a false lack of growth. Growth can be very sensitive to those sizes: making one residue 7% smaller cut one cycle's a hundredfold, and giving fragments that differ only in H their own sizes, in place of one, moved some onsets by over 200 K, in several functionals alike. Growth counts as the film's where it's near its composition, the precursor doesn't go on depositing with its residues, and no one foreign solid stays favoured, with over one atom a nm² of its foreign elements on the face, through all the doses (in unlimited growth, the precursor's) of the last cycle, or of most of the last ones where they swing. One usually is after some dose, so a real film may be impure. Growth doesn't count as self-limited where a longer dose of the precursor, or of a co-reactant with Al or Zn, was found to raise the deposit steeply, to several layers. All four functionals put every checked deposition from a halide, a carbonyl or RuO4 too far uphill, by about half of its enthalpy's mean size, so a lack of growth, or etching, may be false even where they agree. This model missed our pass mark against published processes (70% of each outcome right, and temperatures within 50 K, better than guessing their median and 75% in order). So did an earlier version, whose cases guided its changes. It ran at its own doses, on flat faces, and is fitted to no case, but wasn't built blind to any. Growth counted, self-limited or not, at any temperature that the paper tried, unless one foreign solid stayed favoured. The figures are rev-vdW-DF2's. Its new cases are too few for a pass. Of 6 processes that grew the metal, it grew it in 3, but all of those are just old cases with one more dose. In 6 that grew an oxide or a nitride, it grew no metal, but nothing else either. For 7 precursors, its temperatures of decomposition were a mean 219 K from the published ones (42% of the absolute temperature; +162 K with its sign), or 120 K (23%; +40 K) if their carbon can become graphite, against 85 K for guessing their median. Many of the published ones are only upper bounds, and one is disputed. On the old cases, which are no test of the changes, it grew the metal in 19 of the 24 that did (RPBE in 4, and rev-vdW-DF2 in 2 if every adsorbate crowds every other), and wrongly in 3 of the 11 that didn't. It was off by 78 K (16%; +58 K) in 18 lowest reported temperatures of growth, against 47 K for guessing, and by 267 K (50%; +255 K) in 8 of decomposition, or 126 K (24%; +37 K) with graphite, against 86 K. Temperatures outside 50 to 650 °C count as those ends, and without graphite 9 of the 15 precursors didn't decompose below 650 °C. Most of the processes that grew the metal burn the ligands of Ru, Rh or Ir, and none confirms the model's growth from a chloride, or of a silicide or an aluminide. The model also missed our pass mark on published processes for Co, Cu, Ni, Pt, W and four nitrides, with no silicide or aluminide among them. They were listed beforehand, but the model was then changed after runs on closely related cycles, and a few weren't calculated. In rev-vdW-DF2 it grew the metal in 13 of 15 that did (7 if every adsorbate crowds every other, and 4 in RPBE), though two of those were only a Cu precursor's own decomposition. The count stayed at 13 until more of nitrogen's steps were added, which made it 14, but that came after these results had been seen, so the gain is no test. It grew the metal in just 2 of 12 more that had been set aside as poorer tests. It grew a conducting nitride in 2 of 10 that did, and only from 450 °C. Of 28 that gave an oxide, another nitride or nothing, it wrongly grew the conductor in 11 (4 with that crowding), and nothing in 14. With O₂ or O₃ as the only co-reactant, all 12 processes of Co, Cu, Ni and W really gave oxides, but it gave the metal in 7. It was off by a mean 122 K (23% of the absolute temperature; +89 K with its sign) in 11 lowest reported temperatures of growth, most of all on the nitrides, against 79 K for guessing their median. In 11 temperatures of decomposition, many only bounds and none on Cu or Ni, it was off by 264 K (51%; +264 K), or 135 K (26%; +84 K) with graphite, against 66 K. Those figures count as 650 °C the 2 that didn't grow below that, and the 7 that didn't decompose (1 with graphite)."], "members": [{"member": "Cu(111)", "note": "No temperature can be given in RPBE. Perhaps lower in rev-vdW-DF2, r²SCAN+rVV10 and optB88-vdW. Published ALD with this precursor runs at 80 to 175 °C, so any deposition by itself there, and the unlimited growth that follows from it, are probably false. As the precursor lands, a ligand already lets go of much of its hold on the metal, so its binding includes that, and its first barriers aren't those of the whole molecule. Whether a search finds such a form is partly chance, and can make similar precursors' binding differ by over 2 eV. The precursor's carbon has no sink in the model's main runs, so any that stays shuts the face, and limits the growth by assumption. A lack of deposition by the precursor alone, or a window's upper end, is therefore no sign that it's stable. In the other limit, if its carbon can also become graphite with no barrier, which may be too easy, the precursor alone first goes on depositing at 50 °C in rev-vdW-DF2. Only bare C atoms and chains become graphite, so any other fragments can jam the face, and delay that by over 100 K.", "rev-vdW-DF2": 323.0, "r²SCAN+rVV10": 323.0, "optB88-vdW": 323.0}, {"member": "η₂-CuAl(001)", "note": "With shared crowding, 548 K. Any metal from the precursor by itself grows at this compound face's rates, though it would soon cover the face, so such growth may be false. As the precursor lands, a ligand already lets go of much of its hold on the metal, so its binding includes that, and its first barriers aren't those of the whole molecule. Whether a search finds such a form is partly chance, and can make similar precursors' binding differ by over 2 eV. The precursor's carbon has no sink in the model's main runs, so any that stays shuts the face, and limits the growth by assumption. A lack of deposition by the precursor alone, or a window's upper end, is therefore no sign that it's stable. In the other limit, if its carbon can also become graphite with no barrier, which may be too easy, the precursor alone first goes on depositing at 175 °C in rev-vdW-DF2. Only bare C atoms and chains become graphite, so any other fragments can jam the face, and delay that by over 100 K. Near or below the simulated amounts of O*, DFT's layers rebuild the face or react, so their saturation is unsure, and a real face may go on reacting.", "rev-vdW-DF2": 448.0, "r²SCAN+rVV10": 473.0, "optB88-vdW": 473.0, "RPBE": 473.0}, {"member": "θ-CuAl₂(001)", "note": "No temperature can be given in rev-vdW-DF2, r²SCAN+rVV10, optB88-vdW and RPBE. As the precursor lands, a ligand already lets go of much of its hold on the metal, so its binding includes that, and its first barriers aren't those of the whole molecule. Whether a search finds such a form is partly chance, and can make similar precursors' binding differ by over 2 eV. The precursor's carbon has no sink in the model's main runs, so any that stays shuts the face, and limits the growth by assumption. A lack of deposition by the precursor alone, or a window's upper end, is therefore no sign that it's stable. In the other limit, if its carbon can also become graphite with no barrier, which may be too easy, the precursor alone still stops up to 650 °C in rev-vdW-DF2. Other residues, or fragments that don't reach bare C, can still shut the face, so that is no sign of stability either. Near or below the simulated amounts of Cu*, dmap* and O*, DFT's layers rebuild the face or react, so their saturation is unsure, and a real face may go on reacting."}, {"member": "θ-CuAl₂(101)", "note": "No temperature can be given in rev-vdW-DF2, r²SCAN+rVV10, optB88-vdW and RPBE. As the precursor lands, a ligand already lets go of much of its hold on the metal, so its binding includes that, and its first barriers aren't those of the whole molecule. Whether a search finds such a form is partly chance, and can make similar precursors' binding differ by over 2 eV. The precursor's carbon has no sink in the model's main runs, so any that stays shuts the face, and limits the growth by assumption. A lack of deposition by the precursor alone, or a window's upper end, is therefore no sign that it's stable. In the other limit, if its carbon can also become graphite with no barrier, which may be too easy, the precursor alone still stops up to 650 °C in rev-vdW-DF2. Other residues, or fragments that don't reach bare C, can still shut the face, so that is no sign of stability either. Near or below the simulated amounts of Cu*, dmap* and O*, DFT's layers rebuild the face or react, so their saturation is unsure, and a real face may go on reacting."}], "agreement": {"margin": 25.0, "all methods but RPBE": {"on_each_member's_sign": {"agree": 2, "disagree": 0}, "on_each_pair's_order": {"agree": 1, "disagree": 0}}, "all methods": {"on_each_member's_sign": {"agree": 2, "disagree": 0}, "on_each_pair's_order": {"agree": 1, "disagree": 0}}, "r²SCAN+rVV10 against rev-vdW-DF2": {"on_each_member's_sign": {"agree": 2, "disagree": 0}, "on_each_pair's_order": {"agree": 1, "disagree": 0}, "mean_difference": 12.5, "mean_absolute_difference_as_percent_of_the_mean_size": 3.2, "mean_absolute_difference_in_changes_between_members_as_percent_of_their_mean_size": 20.0}, "optB88-vdW against rev-vdW-DF2": {"on_each_member's_sign": {"agree": 2, "disagree": 0}, "on_each_pair's_order": {"agree": 1, "disagree": 0}, "mean_difference": 12.5, "mean_absolute_difference_as_percent_of_the_mean_size": 3.2, "mean_absolute_difference_in_changes_between_members_as_percent_of_their_mean_size": 20.0}}}, {"quantity": "the lowest temperature at which one dose of the precursor by itself leaves a C atom a nm² in broken ligands, in K", "methods_and_checks": ["Our own mean-field simulations of thermal ALD on one face of the film, every 25 °C from 50 to 650 °C, with rate constants from plane-wave DFT: rev-vdW-DF2's structures and vibrations, and each functional's single points. Doses are 10 Pa of the precursor for 2 s and 100 Pa of each co-reactant for 10 s. optB88-vdW is close kin to rev-vdW-DF2, and RPBE has no dispersion, which can give a molecule a false barrier to landing. The model has only the film's own surface and buries free carbon only where a quantity says so, so it can miss the decomposition that ends a real window. It assumes that by-products never return, so that an uphill cycle can run, that a dose of Si or B limits itself, and that just one layer of a compound film can react in a cycle, and mixes freely. It also assumes that H and a co-reactant's own species don't crowd the precursor's, though in DFT's layers they do. Many windows rest on that, so a note gives rev-vdW-DF2's value with shared crowding where it differs. Each cycle has its own list of steps, whose choice can change a carbon-bearing precursor's growth hundreds of times, and decide whether there is any. A full layer can jam, since a step's products need their whole size in it, which can give a false lack of growth. Growth can be very sensitive to those sizes: making one residue 7% smaller cut one cycle's a hundredfold, and giving fragments that differ only in H their own sizes, in place of one, moved some onsets by over 200 K, in several functionals alike. Growth counts as the film's where it's near its composition, the precursor doesn't go on depositing with its residues, and no one foreign solid stays favoured, with over one atom a nm² of its foreign elements on the face, through all the doses (in unlimited growth, the precursor's) of the last cycle, or of most of the last ones where they swing. One usually is after some dose, so a real film may be impure. Growth doesn't count as self-limited where a longer dose of the precursor, or of a co-reactant with Al or Zn, was found to raise the deposit steeply, to several layers. All four functionals put every checked deposition from a halide, a carbonyl or RuO4 too far uphill, by about half of its enthalpy's mean size, so a lack of growth, or etching, may be false even where they agree. This model missed our pass mark against published processes (70% of each outcome right, and temperatures within 50 K, better than guessing their median and 75% in order). So did an earlier version, whose cases guided its changes. It ran at its own doses, on flat faces, and is fitted to no case, but wasn't built blind to any. Growth counted, self-limited or not, at any temperature that the paper tried, unless one foreign solid stayed favoured. The figures are rev-vdW-DF2's. Its new cases are too few for a pass. Of 6 processes that grew the metal, it grew it in 3, but all of those are just old cases with one more dose. In 6 that grew an oxide or a nitride, it grew no metal, but nothing else either. For 7 precursors, its temperatures of decomposition were a mean 219 K from the published ones (42% of the absolute temperature; +162 K with its sign), or 120 K (23%; +40 K) if their carbon can become graphite, against 85 K for guessing their median. Many of the published ones are only upper bounds, and one is disputed. On the old cases, which are no test of the changes, it grew the metal in 19 of the 24 that did (RPBE in 4, and rev-vdW-DF2 in 2 if every adsorbate crowds every other), and wrongly in 3 of the 11 that didn't. It was off by 78 K (16%; +58 K) in 18 lowest reported temperatures of growth, against 47 K for guessing, and by 267 K (50%; +255 K) in 8 of decomposition, or 126 K (24%; +37 K) with graphite, against 86 K. Temperatures outside 50 to 650 °C count as those ends, and without graphite 9 of the 15 precursors didn't decompose below 650 °C. Most of the processes that grew the metal burn the ligands of Ru, Rh or Ir, and none confirms the model's growth from a chloride, or of a silicide or an aluminide. The model also missed our pass mark on published processes for Co, Cu, Ni, Pt, W and four nitrides, with no silicide or aluminide among them. They were listed beforehand, but the model was then changed after runs on closely related cycles, and a few weren't calculated. In rev-vdW-DF2 it grew the metal in 13 of 15 that did (7 if every adsorbate crowds every other, and 4 in RPBE), though two of those were only a Cu precursor's own decomposition. The count stayed at 13 until more of nitrogen's steps were added, which made it 14, but that came after these results had been seen, so the gain is no test. It grew the metal in just 2 of 12 more that had been set aside as poorer tests. It grew a conducting nitride in 2 of 10 that did, and only from 450 °C. Of 28 that gave an oxide, another nitride or nothing, it wrongly grew the conductor in 11 (4 with that crowding), and nothing in 14. With O₂ or O₃ as the only co-reactant, all 12 processes of Co, Cu, Ni and W really gave oxides, but it gave the metal in 7. It was off by a mean 122 K (23% of the absolute temperature; +89 K with its sign) in 11 lowest reported temperatures of growth, most of all on the nitrides, against 79 K for guessing their median. In 11 temperatures of decomposition, many only bounds and none on Cu or Ni, it was off by 264 K (51%; +264 K), or 135 K (26%; +84 K) with graphite, against 66 K. Those figures count as 650 °C the 2 that didn't grow below that, and the 7 that didn't decompose (1 with graphite)."], "members": [{"member": "Cu(111)", "note": "None up to 923 K in rev-vdW-DF2, optB88-vdW and RPBE. Published ALD with this precursor runs at 80 to 175 °C, so any deposition by itself there, and the unlimited growth that follows from it, are probably false. As the precursor lands, a ligand already lets go of much of its hold on the metal, so its binding includes that, and its first barriers aren't those of the whole molecule. Whether a search finds such a form is partly chance, and can make similar precursors' binding differ by over 2 eV. The precursor's carbon has no sink in the model's main runs, so any that stays shuts the face, and limits the growth by assumption. A lack of deposition by the precursor alone, or a window's upper end, is therefore no sign that it's stable. In the other limit, if its carbon can also become graphite with no barrier, which may be too easy, the precursor alone first goes on depositing at 50 °C in rev-vdW-DF2. Only bare C atoms and chains become graphite, so any other fragments can jam the face, and delay that by over 100 K.", "r²SCAN+rVV10": 698.0}, {"member": "η₂-CuAl(001)", "note": "None up to 923 K in RPBE. With shared crowding, 573 K. Any metal from the precursor by itself grows at this compound face's rates, though it would soon cover the face, so such growth may be false. As the precursor lands, a ligand already lets go of much of its hold on the metal, so its binding includes that, and its first barriers aren't those of the whole molecule. Whether a search finds such a form is partly chance, and can make similar precursors' binding differ by over 2 eV. The precursor's carbon has no sink in the model's main runs, so any that stays shuts the face, and limits the growth by assumption. A lack of deposition by the precursor alone, or a window's upper end, is therefore no sign that it's stable. In the other limit, if its carbon can also become graphite with no barrier, which may be too easy, the precursor alone first goes on depositing at 175 °C in rev-vdW-DF2. Only bare C atoms and chains become graphite, so any other fragments can jam the face, and delay that by over 100 K. Near or below the simulated amounts of O*, DFT's layers rebuild the face or react, so their saturation is unsure, and a real face may go on reacting.", "rev-vdW-DF2": 523.0, "r²SCAN+rVV10": 523.0, "optB88-vdW": 523.0}, {"member": "θ-CuAl₂(001)", "note": "Perhaps lower in RPBE. With shared crowding, 398 K. As the precursor lands, a ligand already lets go of much of its hold on the metal, so its binding includes that, and its first barriers aren't those of the whole molecule. Whether a search finds such a form is partly chance, and can make similar precursors' binding differ by over 2 eV. The precursor's carbon has no sink in the model's main runs, so any that stays shuts the face, and limits the growth by assumption. A lack of deposition by the precursor alone, or a window's upper end, is therefore no sign that it's stable. In the other limit, if its carbon can also become graphite with no barrier, which may be too easy, the precursor alone still stops up to 650 °C in rev-vdW-DF2. Other residues, or fragments that don't reach bare C, can still shut the face, so that is no sign of stability either. Near or below the simulated amounts of Cu*, dmap* and O*, DFT's layers rebuild the face or react, so their saturation is unsure, and a real face may go on reacting.", "rev-vdW-DF2": 423.0, "r²SCAN+rVV10": 423.0, "optB88-vdW": 448.0, "RPBE": 323.0}, {"member": "θ-CuAl₂(101)", "note": "None up to 923 K in RPBE. With shared crowding, none. As the precursor lands, a ligand already lets go of much of its hold on the metal, so its binding includes that, and its first barriers aren't those of the whole molecule. Whether a search finds such a form is partly chance, and can make similar precursors' binding differ by over 2 eV. The precursor's carbon has no sink in the model's main runs, so any that stays shuts the face, and limits the growth by assumption. A lack of deposition by the precursor alone, or a window's upper end, is therefore no sign that it's stable. In the other limit, if its carbon can also become graphite with no barrier, which may be too easy, the precursor alone still stops up to 650 °C in rev-vdW-DF2. Other residues, or fragments that don't reach bare C, can still shut the face, so that is no sign of stability either. Near or below the simulated amounts of Cu*, dmap* and O*, DFT's layers rebuild the face or react, so their saturation is unsure, and a real face may go on reacting.", "rev-vdW-DF2": 423.0, "r²SCAN+rVV10": 423.0, "optB88-vdW": 398.0}], "agreement": {"margin": 25.0, "all methods but RPBE": {"on_each_member's_sign": {"agree": 3, "disagree": 0}, "on_each_pair's_order": {"agree": 2, "disagree": 0, "too_close_to_tell": 1}}, "all methods": {"on_each_member's_sign": {"agree": 3, "disagree": 0}, "on_each_pair's_order": {"agree": 2, "disagree": 0, "too_close_to_tell": 1}}, "rev-vdW-DF2 against r²SCAN+rVV10": {"on_each_member's_sign": {"agree": 3, "disagree": 0}, "on_each_pair's_order": {"agree": 2, "disagree": 0, "too_close_to_tell": 1}, "mean_difference": 0.0, "mean_absolute_difference_as_percent_of_the_mean_size": 0.0, "mean_absolute_difference_in_changes_between_members_as_percent_of_their_mean_size": 0.0}, "optB88-vdW against r²SCAN+rVV10": {"on_each_member's_sign": {"agree": 3, "disagree": 0}, "on_each_pair's_order": {"agree": 2, "disagree": 0, "too_close_to_tell": 1}, "mean_difference": 0.0, "mean_absolute_difference_as_percent_of_the_mean_size": 3.7, "mean_absolute_difference_in_changes_between_members_as_percent_of_their_mean_size": 50.0}}}, {"quantity": "the lowest temperature at which the precursor by itself goes on depositing if its carbon can also become graphite with no barrier, in K", "methods_and_checks": ["Our own mean-field simulations of thermal ALD on one face of the film, every 25 °C from 50 to 650 °C, with rate constants from plane-wave DFT: rev-vdW-DF2's structures and vibrations, and each functional's single points. Doses are 10 Pa of the precursor for 2 s and 100 Pa of each co-reactant for 10 s. optB88-vdW is close kin to rev-vdW-DF2, and RPBE has no dispersion, which can give a molecule a false barrier to landing. The model has only the film's own surface and buries free carbon only where a quantity says so, so it can miss the decomposition that ends a real window. It assumes that by-products never return, so that an uphill cycle can run, that a dose of Si or B limits itself, and that just one layer of a compound film can react in a cycle, and mixes freely. It also assumes that H and a co-reactant's own species don't crowd the precursor's, though in DFT's layers they do. Many windows rest on that, so a note gives rev-vdW-DF2's value with shared crowding where it differs. Each cycle has its own list of steps, whose choice can change a carbon-bearing precursor's growth hundreds of times, and decide whether there is any. A full layer can jam, since a step's products need their whole size in it, which can give a false lack of growth. Growth can be very sensitive to those sizes: making one residue 7% smaller cut one cycle's a hundredfold, and giving fragments that differ only in H their own sizes, in place of one, moved some onsets by over 200 K, in several functionals alike. Growth counts as the film's where it's near its composition, the precursor doesn't go on depositing with its residues, and no one foreign solid stays favoured, with over one atom a nm² of its foreign elements on the face, through all the doses (in unlimited growth, the precursor's) of the last cycle, or of most of the last ones where they swing. One usually is after some dose, so a real film may be impure. Growth doesn't count as self-limited where a longer dose of the precursor, or of a co-reactant with Al or Zn, was found to raise the deposit steeply, to several layers. All four functionals put every checked deposition from a halide, a carbonyl or RuO4 too far uphill, by about half of its enthalpy's mean size, so a lack of growth, or etching, may be false even where they agree. This model missed our pass mark against published processes (70% of each outcome right, and temperatures within 50 K, better than guessing their median and 75% in order). So did an earlier version, whose cases guided its changes. It ran at its own doses, on flat faces, and is fitted to no case, but wasn't built blind to any. Growth counted, self-limited or not, at any temperature that the paper tried, unless one foreign solid stayed favoured. The figures are rev-vdW-DF2's. Its new cases are too few for a pass. Of 6 processes that grew the metal, it grew it in 3, but all of those are just old cases with one more dose. In 6 that grew an oxide or a nitride, it grew no metal, but nothing else either. For 7 precursors, its temperatures of decomposition were a mean 219 K from the published ones (42% of the absolute temperature; +162 K with its sign), or 120 K (23%; +40 K) if their carbon can become graphite, against 85 K for guessing their median. Many of the published ones are only upper bounds, and one is disputed. On the old cases, which are no test of the changes, it grew the metal in 19 of the 24 that did (RPBE in 4, and rev-vdW-DF2 in 2 if every adsorbate crowds every other), and wrongly in 3 of the 11 that didn't. It was off by 78 K (16%; +58 K) in 18 lowest reported temperatures of growth, against 47 K for guessing, and by 267 K (50%; +255 K) in 8 of decomposition, or 126 K (24%; +37 K) with graphite, against 86 K. Temperatures outside 50 to 650 °C count as those ends, and without graphite 9 of the 15 precursors didn't decompose below 650 °C. Most of the processes that grew the metal burn the ligands of Ru, Rh or Ir, and none confirms the model's growth from a chloride, or of a silicide or an aluminide. The model also missed our pass mark on published processes for Co, Cu, Ni, Pt, W and four nitrides, with no silicide or aluminide among them. They were listed beforehand, but the model was then changed after runs on closely related cycles, and a few weren't calculated. In rev-vdW-DF2 it grew the metal in 13 of 15 that did (7 if every adsorbate crowds every other, and 4 in RPBE), though two of those were only a Cu precursor's own decomposition. The count stayed at 13 until more of nitrogen's steps were added, which made it 14, but that came after these results had been seen, so the gain is no test. It grew the metal in just 2 of 12 more that had been set aside as poorer tests. It grew a conducting nitride in 2 of 10 that did, and only from 450 °C. Of 28 that gave an oxide, another nitride or nothing, it wrongly grew the conductor in 11 (4 with that crowding), and nothing in 14. With O₂ or O₃ as the only co-reactant, all 12 processes of Co, Cu, Ni and W really gave oxides, but it gave the metal in 7. It was off by a mean 122 K (23% of the absolute temperature; +89 K with its sign) in 11 lowest reported temperatures of growth, most of all on the nitrides, against 79 K for guessing their median. In 11 temperatures of decomposition, many only bounds and none on Cu or Ni, it was off by 264 K (51%; +264 K), or 135 K (26%; +84 K) with graphite, against 66 K. Those figures count as 650 °C the 2 that didn't grow below that, and the 7 that didn't decompose (1 with graphite)."], "members": [{"member": "Cu(111)", "note": "No temperature can be given in RPBE. Perhaps lower in rev-vdW-DF2, r²SCAN+rVV10 and optB88-vdW. Published ALD with this precursor runs at 80 to 175 °C, so any deposition by itself there, and the unlimited growth that follows from it, are probably false. As the precursor lands, a ligand already lets go of much of its hold on the metal, so its binding includes that, and its first barriers aren't those of the whole molecule. Whether a search finds such a form is partly chance, and can make similar precursors' binding differ by over 2 eV. The precursor's carbon has no sink in the model's main runs, so any that stays shuts the face, and limits the growth by assumption. A lack of deposition by the precursor alone, or a window's upper end, is therefore no sign that it's stable. In the other limit, if its carbon can also become graphite with no barrier, which may be too easy, the precursor alone first goes on depositing at 50 °C in rev-vdW-DF2. Only bare C atoms and chains become graphite, so any other fragments can jam the face, and delay that by over 100 K.", "rev-vdW-DF2": 323.0, "r²SCAN+rVV10": 323.0, "optB88-vdW": 323.0}, {"member": "η₂-CuAl(001)", "note": "With shared crowding, 548 K. Any metal from the precursor by itself grows at this compound face's rates, though it would soon cover the face, so such growth may be false. As the precursor lands, a ligand already lets go of much of its hold on the metal, so its binding includes that, and its first barriers aren't those of the whole molecule. Whether a search finds such a form is partly chance, and can make similar precursors' binding differ by over 2 eV. The precursor's carbon has no sink in the model's main runs, so any that stays shuts the face, and limits the growth by assumption. A lack of deposition by the precursor alone, or a window's upper end, is therefore no sign that it's stable. In the other limit, if its carbon can also become graphite with no barrier, which may be too easy, the precursor alone first goes on depositing at 175 °C in rev-vdW-DF2. Only bare C atoms and chains become graphite, so any other fragments can jam the face, and delay that by over 100 K. Near or below the simulated amounts of O*, DFT's layers rebuild the face or react, so their saturation is unsure, and a real face may go on reacting.", "rev-vdW-DF2": 448.0, "r²SCAN+rVV10": 473.0, "optB88-vdW": 473.0, "RPBE": 473.0}, {"member": "θ-CuAl₂(001)", "note": "No temperature can be given in rev-vdW-DF2, r²SCAN+rVV10, optB88-vdW and RPBE. As the precursor lands, a ligand already lets go of much of its hold on the metal, so its binding includes that, and its first barriers aren't those of the whole molecule. Whether a search finds such a form is partly chance, and can make similar precursors' binding differ by over 2 eV. The precursor's carbon has no sink in the model's main runs, so any that stays shuts the face, and limits the growth by assumption. A lack of deposition by the precursor alone, or a window's upper end, is therefore no sign that it's stable. In the other limit, if its carbon can also become graphite with no barrier, which may be too easy, the precursor alone still stops up to 650 °C in rev-vdW-DF2. Other residues, or fragments that don't reach bare C, can still shut the face, so that is no sign of stability either. Near or below the simulated amounts of Cu*, dmap* and O*, DFT's layers rebuild the face or react, so their saturation is unsure, and a real face may go on reacting."}, {"member": "θ-CuAl₂(101)", "note": "No temperature can be given in rev-vdW-DF2, r²SCAN+rVV10, optB88-vdW and RPBE. As the precursor lands, a ligand already lets go of much of its hold on the metal, so its binding includes that, and its first barriers aren't those of the whole molecule. Whether a search finds such a form is partly chance, and can make similar precursors' binding differ by over 2 eV. The precursor's carbon has no sink in the model's main runs, so any that stays shuts the face, and limits the growth by assumption. A lack of deposition by the precursor alone, or a window's upper end, is therefore no sign that it's stable. In the other limit, if its carbon can also become graphite with no barrier, which may be too easy, the precursor alone still stops up to 650 °C in rev-vdW-DF2. Other residues, or fragments that don't reach bare C, can still shut the face, so that is no sign of stability either. Near or below the simulated amounts of Cu*, dmap* and O*, DFT's layers rebuild the face or react, so their saturation is unsure, and a real face may go on reacting."}], "agreement": {"margin": 25.0, "all methods but RPBE": {"on_each_member's_sign": {"agree": 2, "disagree": 0}, "on_each_pair's_order": {"agree": 1, "disagree": 0}}, "all methods": {"on_each_member's_sign": {"agree": 2, "disagree": 0}, "on_each_pair's_order": {"agree": 1, "disagree": 0}}, "r²SCAN+rVV10 against rev-vdW-DF2": {"on_each_member's_sign": {"agree": 2, "disagree": 0}, "on_each_pair's_order": {"agree": 1, "disagree": 0}, "mean_difference": 12.5, "mean_absolute_difference_as_percent_of_the_mean_size": 3.2, "mean_absolute_difference_in_changes_between_members_as_percent_of_their_mean_size": 20.0}, "optB88-vdW against rev-vdW-DF2": {"on_each_member's_sign": {"agree": 2, "disagree": 0}, "on_each_pair's_order": {"agree": 1, "disagree": 0}, "mean_difference": 12.5, "mean_absolute_difference_as_percent_of_the_mean_size": 3.2, "mean_absolute_difference_in_changes_between_members_as_percent_of_their_mean_size": 20.0}}}, {"quantity": "the width of the film's window of self-limited growth up to 400 °C, in K (25 for each temperature in it)", "methods_and_checks": ["Our own mean-field simulations of thermal ALD on one face of the film, every 25 °C from 50 to 650 °C, with rate constants from plane-wave DFT: rev-vdW-DF2's structures and vibrations, and each functional's single points. Doses are 10 Pa of the precursor for 2 s and 100 Pa of each co-reactant for 10 s. optB88-vdW is close kin to rev-vdW-DF2, and RPBE has no dispersion, which can give a molecule a false barrier to landing. The model has only the film's own surface and buries free carbon only where a quantity says so, so it can miss the decomposition that ends a real window. It assumes that by-products never return, so that an uphill cycle can run, that a dose of Si or B limits itself, and that just one layer of a compound film can react in a cycle, and mixes freely. It also assumes that H and a co-reactant's own species don't crowd the precursor's, though in DFT's layers they do. Many windows rest on that, so a note gives rev-vdW-DF2's value with shared crowding where it differs. Each cycle has its own list of steps, whose choice can change a carbon-bearing precursor's growth hundreds of times, and decide whether there is any. A full layer can jam, since a step's products need their whole size in it, which can give a false lack of growth. Growth can be very sensitive to those sizes: making one residue 7% smaller cut one cycle's a hundredfold, and giving fragments that differ only in H their own sizes, in place of one, moved some onsets by over 200 K, in several functionals alike. Growth counts as the film's where it's near its composition, the precursor doesn't go on depositing with its residues, and no one foreign solid stays favoured, with over one atom a nm² of its foreign elements on the face, through all the doses (in unlimited growth, the precursor's) of the last cycle, or of most of the last ones where they swing. One usually is after some dose, so a real film may be impure. Growth doesn't count as self-limited where a longer dose of the precursor, or of a co-reactant with Al or Zn, was found to raise the deposit steeply, to several layers. All four functionals put every checked deposition from a halide, a carbonyl or RuO4 too far uphill, by about half of its enthalpy's mean size, so a lack of growth, or etching, may be false even where they agree. This model missed our pass mark against published processes (70% of each outcome right, and temperatures within 50 K, better than guessing their median and 75% in order). So did an earlier version, whose cases guided its changes. It ran at its own doses, on flat faces, and is fitted to no case, but wasn't built blind to any. Growth counted, self-limited or not, at any temperature that the paper tried, unless one foreign solid stayed favoured. The figures are rev-vdW-DF2's. Its new cases are too few for a pass. Of 6 processes that grew the metal, it grew it in 3, but all of those are just old cases with one more dose. In 6 that grew an oxide or a nitride, it grew no metal, but nothing else either. For 7 precursors, its temperatures of decomposition were a mean 219 K from the published ones (42% of the absolute temperature; +162 K with its sign), or 120 K (23%; +40 K) if their carbon can become graphite, against 85 K for guessing their median. Many of the published ones are only upper bounds, and one is disputed. On the old cases, which are no test of the changes, it grew the metal in 19 of the 24 that did (RPBE in 4, and rev-vdW-DF2 in 2 if every adsorbate crowds every other), and wrongly in 3 of the 11 that didn't. It was off by 78 K (16%; +58 K) in 18 lowest reported temperatures of growth, against 47 K for guessing, and by 267 K (50%; +255 K) in 8 of decomposition, or 126 K (24%; +37 K) with graphite, against 86 K. Temperatures outside 50 to 650 °C count as those ends, and without graphite 9 of the 15 precursors didn't decompose below 650 °C. Most of the processes that grew the metal burn the ligands of Ru, Rh or Ir, and none confirms the model's growth from a chloride, or of a silicide or an aluminide. The model also missed our pass mark on published processes for Co, Cu, Ni, Pt, W and four nitrides, with no silicide or aluminide among them. They were listed beforehand, but the model was then changed after runs on closely related cycles, and a few weren't calculated. In rev-vdW-DF2 it grew the metal in 13 of 15 that did (7 if every adsorbate crowds every other, and 4 in RPBE), though two of those were only a Cu precursor's own decomposition. The count stayed at 13 until more of nitrogen's steps were added, which made it 14, but that came after these results had been seen, so the gain is no test. It grew the metal in just 2 of 12 more that had been set aside as poorer tests. It grew a conducting nitride in 2 of 10 that did, and only from 450 °C. Of 28 that gave an oxide, another nitride or nothing, it wrongly grew the conductor in 11 (4 with that crowding), and nothing in 14. With O₂ or O₃ as the only co-reactant, all 12 processes of Co, Cu, Ni and W really gave oxides, but it gave the metal in 7. It was off by a mean 122 K (23% of the absolute temperature; +89 K with its sign) in 11 lowest reported temperatures of growth, most of all on the nitrides, against 79 K for guessing their median. In 11 temperatures of decomposition, many only bounds and none on Cu or Ni, it was off by 264 K (51%; +264 K), or 135 K (26%; +84 K) with graphite, against 66 K. Those figures count as 650 °C the 2 that didn't grow below that, and the 7 that didn't decompose (1 with graphite)."], "members": [{"member": "Cu(111)", "note": "Published ALD with this precursor runs at 80 to 175 °C, so any deposition by itself there, and the unlimited growth that follows from it, are probably false. As the precursor lands, a ligand already lets go of much of its hold on the metal, so its binding includes that, and its first barriers aren't those of the whole molecule. Whether a search finds such a form is partly chance, and can make similar precursors' binding differ by over 2 eV. The precursor's carbon has no sink in the model's main runs, so any that stays shuts the face, and limits the growth by assumption. A lack of deposition by the precursor alone, or a window's upper end, is therefore no sign that it's stable. In the other limit, if its carbon can also become graphite with no barrier, which may be too easy, the precursor alone first goes on depositing at 50 °C in rev-vdW-DF2. Only bare C atoms and chains become graphite, so any other fragments can jam the face, and delay that by over 100 K.", "rev-vdW-DF2": 0.0, "r²SCAN+rVV10": 0.0, "optB88-vdW": 0.0, "RPBE": 0.0}, {"member": "η₂-CuAl(001)", "note": "Any metal from the precursor by itself grows at this compound face's rates, though it would soon cover the face, so such growth may be false. As the precursor lands, a ligand already lets go of much of its hold on the metal, so its binding includes that, and its first barriers aren't those of the whole molecule. Whether a search finds such a form is partly chance, and can make similar precursors' binding differ by over 2 eV. The precursor's carbon has no sink in the model's main runs, so any that stays shuts the face, and limits the growth by assumption. A lack of deposition by the precursor alone, or a window's upper end, is therefore no sign that it's stable. In the other limit, if its carbon can also become graphite with no barrier, which may be too easy, the precursor alone first goes on depositing at 175 °C in rev-vdW-DF2. Only bare C atoms and chains become graphite, so any other fragments can jam the face, and delay that by over 100 K. At 150 °C in RPBE, where no growth is given, Cu starts to deposit within 200 more cycles, though perhaps not as the pure film. A functional was run so long at one temperature at most, so growth may start late at others too. In rev-vdW-DF2 at 350 to 400 °C a dose converts or removes nearly all of the main solid in the one layer within reach, so with a deeper reach it might go on. Near or below the simulated amounts of O*, DFT's layers rebuild the face or react, so their saturation is unsure, and a real face may go on reacting.", "rev-vdW-DF2": 0.0, "r²SCAN+rVV10": 0.0, "optB88-vdW": 0.0, "RPBE": 0.0}, {"member": "θ-CuAl₂(001)", "note": "As the precursor lands, a ligand already lets go of much of its hold on the metal, so its binding includes that, and its first barriers aren't those of the whole molecule. Whether a search finds such a form is partly chance, and can make similar precursors' binding differ by over 2 eV. The precursor's carbon has no sink in the model's main runs, so any that stays shuts the face, and limits the growth by assumption. A lack of deposition by the precursor alone, or a window's upper end, is therefore no sign that it's stable. In the other limit, if its carbon can also become graphite with no barrier, which may be too easy, the precursor alone still stops up to 650 °C in rev-vdW-DF2. Other residues, or fragments that don't reach bare C, can still shut the face, so that is no sign of stability either. Near or below the simulated amounts of Cu*, dmap* and O*, DFT's layers rebuild the face or react, so their saturation is unsure, and a real face may go on reacting.", "rev-vdW-DF2": 0.0, "r²SCAN+rVV10": 0.0, "optB88-vdW": 0.0, "RPBE": 0.0}, {"member": "θ-CuAl₂(101)", "note": "As the precursor lands, a ligand already lets go of much of its hold on the metal, so its binding includes that, and its first barriers aren't those of the whole molecule. Whether a search finds such a form is partly chance, and can make similar precursors' binding differ by over 2 eV. The precursor's carbon has no sink in the model's main runs, so any that stays shuts the face, and limits the growth by assumption. A lack of deposition by the precursor alone, or a window's upper end, is therefore no sign that it's stable. In the other limit, if its carbon can also become graphite with no barrier, which may be too easy, the precursor alone still stops up to 650 °C in rev-vdW-DF2. Other residues, or fragments that don't reach bare C, can still shut the face, so that is no sign of stability either. Near or below the simulated amounts of Cu*, dmap* and O*, DFT's layers rebuild the face or react, so their saturation is unsure, and a real face may go on reacting.", "rev-vdW-DF2": 0.0, "r²SCAN+rVV10": 0.0, "optB88-vdW": 0.0, "RPBE": 0.0}], "agreement": {"margin": 25.0, "all methods but RPBE": {"on_each_member's_sign": {"agree": 0, "disagree": 0, "too_close_to_tell": 4}, "on_each_pair's_order": {"agree": 0, "disagree": 0, "too_close_to_tell": 6}}, "all methods": {"on_each_member's_sign": {"agree": 0, "disagree": 0, "too_close_to_tell": 4}, "on_each_pair's_order": {"agree": 0, "disagree": 0, "too_close_to_tell": 6}}, "r²SCAN+rVV10 against rev-vdW-DF2": {"on_each_member's_sign": {"agree": 0, "disagree": 0, "too_close_to_tell": 4}, "on_each_pair's_order": {"agree": 0, "disagree": 0, "too_close_to_tell": 6}, "mean_difference": 0.0, "mean_absolute_difference_as_percent_of_the_mean_size": null, "mean_absolute_difference_in_changes_between_members_as_percent_of_their_mean_size": null}, "optB88-vdW against rev-vdW-DF2": {"on_each_member's_sign": {"agree": 0, "disagree": 0, "too_close_to_tell": 4}, "on_each_pair's_order": {"agree": 0, "disagree": 0, "too_close_to_tell": 6}, "mean_difference": 0.0, "mean_absolute_difference_as_percent_of_the_mean_size": null, "mean_absolute_difference_in_changes_between_members_as_percent_of_their_mean_size": null}, "RPBE against rev-vdW-DF2": {"on_each_member's_sign": {"agree": 0, "disagree": 0, "too_close_to_tell": 4}, "on_each_pair's_order": {"agree": 0, "disagree": 0, "too_close_to_tell": 6}, "mean_difference": 0.0, "mean_absolute_difference_as_percent_of_the_mean_size": null, "mean_absolute_difference_in_changes_between_members_as_percent_of_their_mean_size": null}}}]}